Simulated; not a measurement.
{"title": "Cl dissolved in Ti, between its sites and at its vacancies", "series": ["Cl in elemental metals, at vacancies", "Cl in elemental metals, between the sites", "Light impurities in Ti, at vacancies", "Light impurities in Ti, between the sites"], "method": "Plane-wave PAW DFT in VASP 6.6.1, in a neutral periodic cell of the ideal crystal, of fixed size, with no spin–orbit coupling. The supercells have no spin, though PBEsol tested the guest's main structures for a moment. The learned potentials PET-OMat-S 1.0 and PET-MAD-S 1.6 proposed structures and shaped the optimiser's steps, and give none of the values. r²SCAN relaxed them with quicker settings: a coarse 2×2×2 k-mesh, a smearing of 0.2 eV, a cutoff of 400 eV, and softer PAW datasets, some with fewer semicore shells. Those also gave the guest's force constants, by central differences with the host held still. Its final energies are single points at 500 eV, with the recommended or harder datasets, on a 5×5×4 mesh in the coarse mesh's density (Harris's energy), extrapolated from a smearing of 0.1 eV to none. For those each structure was given any symmetry that it had within 0.1 Å, and stretched to those datasets' lattice, which was relaxed at 800 eV. r²SCAN+rVV10, PBEsol and RPBE gave single points at those structures on the coarse mesh, stretched to each one's own lattice (for r²SCAN+rVV10 only to first order, by the pressure), and take r²SCAN's correction for the mesh and its force constants. Each relaxed its own gases and elements.", "search": "Each potential relaxed the guest from starts all over the crystal and within 2.8 Å of each vacancy, and shook the lowest forms. r²SCAN screened the unlike low ones by single points, and relaxed the likeliest. A lower form can be missed, and the guest meets no other defect or guest. Twenty random cases were searched again, harder and from another seed but with the same potentials. They gave no lower interstitial, and one trap that was 0.04 eV lower. ", "definitions": "A solution energy is that of putting one guest atom in the crystal, in the lowest form found, and is positive where that costs energy. It's static unless it has the zero-point energies, of the guest and the gas alone. At a vacancy the guest may take the empty site or lie beside it, and the removed atom joins the host. A binding energy is that gained when an interstitial guest meets a vacancy that is already there. A solubility is the guests per host atom in equilibrium with 1 bar of each named gas, for an ideal gas and guests that don't meet. Above about −2 it only says how far the guest's activity must fall for the solution to be dilute, and any compound that the guest forms with the host would cap it. Values at a temperature count the guest's own harmonic vibrations and its equivalent places, but not the host's vibrations, expansion, melting or changes of phase, which can be worth a decade or two. A relaxation volume is the defect's swelling of the crystal at a fixed shape: the rise in the cell's pressure times its volume, over the bulk modulus for an even scaling of the perfect crystal. A free crystal's can differ much where the crystal is anisotropic or its atoms shift under pressure, and a small one even in sign. The strain energy is roughly what the even swelling would release, and hasn't been taken off.", "known_errors": "We found no sound measurement for this sort of guest and host, so these values are unchecked. In tests, a still finer mesh moved solution and binding energies by up to 0.07 eV (6%) in eight cases, harder datasets at 600 eV by up to 0.04 eV (1%) in six, and a self-consistent density moved five solution energies by up to 0.03 eV (1%). Seventeen metals' vacancies were within 3% of a second program's. The fine mesh's own correction can be 0.6 eV (20 to 60%), so the other methods, which borrow it, aren't wholly independent. The cell's size wasn't tested. Relaxation volumes come from the coarse mesh, and were up to 12% off for five interstitials, and probably about 20% for copper's vacancy, though one doubtful test gave 50%.", "host": {"name": "Ti", "structure": "hexagonal close-packed", "space_group": "P6_3/mmc (194)", "r²SCAN lattice constants, Å": [2.939, 2.939, 4.644], "r²SCAN bulk modulus, under a uniform stretch with no relaxation, GPa": 117, "supercell": "96 sites, about 12 Å or more from their images"}, "forms": {"as an interstitial": {"solution energy, eV": {"from Cl₂ gas": {"static": {"r²SCAN": -0.68, "r²SCAN+rVV10": -0.84, "PBEsol": -0.72, "RPBE": -0.01}, "with zero-point energies": {"r²SCAN": -0.63, "r²SCAN+rVV10": -0.79, "PBEsol": -0.67, "RPBE": 0.04}}, "from HCl, leaving H₂": {"static": {"r²SCAN": 0.3, "r²SCAN+rVV10": 0.13, "PBEsol": 0.22, "RPBE": 0.9}, "with zero-point energies": {"r²SCAN": 0.32, "r²SCAN+rVV10": 0.14, "PBEsol": 0.23, "RPBE": 0.92}}}, "agreement": "r²SCAN, r²SCAN+rVV10, PBEsol and RPBE put the static solution energy from Cl₂ gas from -0.84 to -0.01 eV, a spread of 122% of r²SCAN's value.", "log₁₀ of the solubility in this form": {"under Cl₂": {"100 °C": {"r²SCAN": 3.7, "r²SCAN+rVV10": 5.9, "PBEsol": 4.3, "RPBE": -5.4}, "400 °C": {"r²SCAN": -0.2, "r²SCAN+rVV10": 1.1, "PBEsol": 0.2, "RPBE": -5.2}, "800 °C": {"r²SCAN": -1.9, "r²SCAN+rVV10": -1.1, "PBEsol": -1.7, "RPBE": -5.0}}, "under HCl and H₂": {"100 °C": {"r²SCAN": -9.6, "r²SCAN+rVV10": -7.3, "PBEsol": -8.5, "RPBE": -17.8}, "400 °C": {"r²SCAN": -7.7, "r²SCAN+rVV10": -6.4, "PBEsol": -7.1, "RPBE": -12.3}, "800 °C": {"r²SCAN": -6.8, "r²SCAN+rVV10": -5.9, "PBEsol": -6.4, "RPBE": -9.6}}}, "r²SCAN's lowest form": {"form": "The guest lies 2.05 Å from the nearest site, which is one of Ti.", "guest's nearest atoms' distances, Å": {"Ti": [2.29, 2.29, 2.29, 2.29, 2.29, 2.29]}, "guest's Bader charge, e": -1.41, "guest's Bader volume, Å³": 16.8, "quanta of the guest's vibrations, meV": [42, 42, 46], "relaxation volume, Å³": 19.1, "strain energy of the fixed cell, eV": 0.08, "atoms around the guest (x y z from it, Å)": "Ti 0.00 1.84 -1.35; Ti -1.60 -0.92 -1.35; Ti 1.60 -0.92 -1.35; Ti -1.60 0.92 1.35; Ti 1.60 0.92 1.35; Ti 0.00 -1.84 1.35; Ti -2.96 1.71 -1.17; Ti 2.96 1.71 -1.17"}}, "at a vacancy": {"lone vacancy's formation energy, eV": {"r²SCAN": 2.33, "r²SCAN+rVV10": 2.42, "PBEsol": 2.19, "RPBE": 2.05}, "solution energy, with the making of the vacancy, eV": {"from Cl₂ gas": {"static": {"r²SCAN": 0.53, "r²SCAN+rVV10": 0.42, "PBEsol": 0.41, "RPBE": 0.92}, "with zero-point energies": {"r²SCAN": 0.56, "r²SCAN+rVV10": 0.45, "PBEsol": 0.44, "RPBE": 0.95}}, "from HCl, leaving H₂": {"static": {"r²SCAN": 1.5, "r²SCAN+rVV10": 1.39, "PBEsol": 1.34, "RPBE": 1.83}, "with zero-point energies": {"r²SCAN": 1.5, "r²SCAN+rVV10": 1.39, "PBEsol": 1.34, "RPBE": 1.83}}}, "binding energy, eV": {"static": {"r²SCAN": 1.13, "r²SCAN+rVV10": 1.16, "PBEsol": 1.07, "RPBE": 1.12}, "with zero-point energies": {"r²SCAN": 1.14, "r²SCAN+rVV10": 1.17, "PBEsol": 1.08, "RPBE": 1.14}}, "agreement": "r²SCAN, r²SCAN+rVV10, PBEsol and RPBE put the static binding energy from 1.07 to 1.16 eV, a spread of 8% of r²SCAN's value.", "log₁₀ of the vacancies per host atom that would trap half of the guests": {"100 °C": {"r²SCAN": -16.5, "r²SCAN+rVV10": -16.9, "PBEsol": -15.6, "RPBE": -16.4}, "400 °C": {"r²SCAN": -9.6, "r²SCAN+rVV10": -9.9, "PBEsol": -9.2, "RPBE": -9.6}, "800 °C": {"r²SCAN": -6.5, "r²SCAN+rVV10": -6.6, "PBEsol": -6.2, "RPBE": -6.5}}, "log₁₀ of the solubility in this form, with vacancies in equilibrium": {"under Cl₂": {"100 °C": {"r²SCAN": -11.3, "r²SCAN+rVV10": -9.9, "PBEsol": -9.7, "RPBE": -16.7}, "400 °C": {"r²SCAN": -8.0, "r²SCAN+rVV10": -7.1, "PBEsol": -7.1, "RPBE": -10.9}, "800 °C": {"r²SCAN": -6.3, "r²SCAN+rVV10": -5.8, "PBEsol": -5.8, "RPBE": -8.2}}, "under HCl and H₂": {"100 °C": {"r²SCAN": -24.6, "r²SCAN+rVV10": -23.1, "PBEsol": -22.5, "RPBE": -29.1}, "400 °C": {"r²SCAN": -15.5, "r²SCAN+rVV10": -14.7, "PBEsol": -14.4, "RPBE": -18.0}, "800 °C": {"r²SCAN": -11.2, "r²SCAN+rVV10": -10.7, "PBEsol": -10.5, "RPBE": -12.8}}}, "in r²SCAN": {"form": "The guest lies 1.46 Å from the nearest site, which is one of Ti. Site with no atom of its own within 0.7 Å: Ti (1.5 Å from the guest).", "guest's nearest atoms' distances, Å": {"Ti": [2.34, 2.34, 2.38, 2.38, 2.57]}, "guest's Bader charge, e": -1.12, "guest's Bader volume, Å³": 19.3, "quanta of the guest's vibrations, meV": [22, 36, 40], "relaxation volume, Å³": 8.4, "strain energy of the fixed cell, eV": 0.02, "atoms around the guest (x y z from it, Å)": "Ti -0.46 -1.61 1.64; Ti 1.16 1.20 1.64; Ti -2.08 -0.57 -1.00; Ti -0.55 2.09 -1.00; Ti -1.83 1.06 1.47; Ti 2.51 -1.45 1.46; Ti 2.53 1.95 -0.89; Ti -0.43 -3.17 -0.89"}}}, "run_times": ["a perfect crystal, relaxed in r²SCAN in VASP, 3 runs (2 atoms): 49 to 251 s each on 32 vCPUs (AMD EPYC, Intel Xeon).", "a perfect crystal, relaxed in PBEsol in VASP, 2 runs (2 atoms): 106 to 151 s each on 32 vCPUs (AMD EPYC).", "a perfect crystal, relaxed in RPBE in VASP, 2 runs (2 atoms): 98 to 138 s each on 32 vCPUs (AMD EPYC, Intel Xeon).", "a perfect crystal, relaxed in r²SCAN+rVV10 in VASP, 2 runs (2 atoms): 206 to 262 s each on 32 vCPUs (AMD EPYC).", "a reference gas, relaxed in r²SCAN in VASP, with its vibrations, 3 runs (2 atoms): 197 to 272 s each on 16 vCPUs (AMD EPYC).", "a reference gas, relaxed in PBEsol in VASP, with its vibrations, 3 runs (2 atoms): 118 to 195 s each on 16 vCPUs (AMD EPYC).", "a reference gas, relaxed in RPBE in VASP, with its vibrations, 3 runs (2 atoms): 90 to 118 s each on 16 vCPUs (AMD EPYC).", "a reference gas, relaxed in r²SCAN+rVV10 in VASP, with its vibrations, 3 runs (2 atoms): 550 to 918 s each on 16 vCPUs (AMD EPYC).", "single points in r²SCAN and r²SCAN+rVV10 in VASP, with Bader charges by critic2, and r²SCAN's levels on the fine mesh, 6 runs (95 to 97 atoms): 3,574 to 6,831 s each on 32 vCPUs (AMD EPYC, Intel Xeon).", "a PBEsol single point in VASP, on the coarse mesh, 6 runs (95 to 97 atoms): 783 to 1,312 s each on 16 vCPUs (AMD EPYC, Intel Xeon).", "a RPBE single point in VASP, on the coarse mesh, 6 runs (95 to 97 atoms): 940 to 1,216 s each on 16 vCPUs (AMD EPYC).", "a search for forms and paths with the learned potential PET-OMat-S 1.0, which only proposes structures (97 atoms): 481 s on 8 vCPUs (AMD EPYC).", "a search for forms and paths with the learned potential PET-MAD-S 1.6, which only proposes structures (97 atoms): 617 s on 8 vCPUs (AMD EPYC).", "the choice of the next runs, with any further paths from the learned potential PET-OMat-S 1.0, 6 runs: 1 to 3 s each on 4 vCPUs (AMD EPYC, Intel Xeon).", "a r²SCAN single point in VASP, to screen a proposed structure, 18 runs (95 to 97 atoms): 848 to 2,023 s each on 16 vCPUs (AMD EPYC, Intel Xeon).", "a r²SCAN relaxation in VASP, with the guest's force constants, 4 runs (96 to 97 atoms): 3,052 to 6,539 s each on 32 vCPUs (AMD EPYC, Intel Xeon).", "a r²SCAN search for a saddle in VASP, with the guest's force constants and a descent to its ends, 4 runs (97 atoms): 2,610 to 10,770 s each on 32 vCPUs (AMD EPYC).", "a r²SCAN search for a saddle in VASP, from an elastic band, with the guest's force constants and a descent to its ends (97 atoms): 13,705 s on 32 vCPUs (AMD EPYC).", "PBEsol single points in VASP, with and without spin, 3 runs (96 to 97 atoms): 1,897 to 3,005 s each on 16 vCPUs (AMD EPYC, Intel Xeon).", "a search for single sites' forms with the learned potential PET-MAD-S 1.6, which only proposes structures (95 atoms): 170 s on 4 vCPUs (AMD EPYC).", "a search for single sites' forms with the learned potential PET-OMat-S 1.0, which only proposes structures (95 atoms): 131 s on 4 vCPUs (AMD EPYC).", "a r²SCAN relaxation in VASP (95 atoms): 1,692 s on 32 vCPUs (AMD EPYC).", "a search for the guest's forms at a vacancy with the learned potential PET-OMat-S 1.0, which only proposes structures (96 atoms): 127 s on 8 vCPUs (AMD EPYC).", "a search for the guest's forms at a vacancy with the learned potential PET-MAD-S 1.6, which only proposes structures (96 atoms): 186 s on 8 vCPUs (AMD EPYC)."]}